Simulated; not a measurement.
{"material": "P6₃/m Ba₄Ta₂O₉(10-10) on F-43m ZnTe(110)", "family": "junctions of semiconductors and insulators", "design": {"substrate": "ZnTe", "film": "Ba4Ta2O9", "fit": 1}, "method": "One abrupt interface between two stoichiometric slabs in vacuum, at 0 K, with the film strained to the substrate. Indices are on the axes of each space group's standard setting. Each crystal was relaxed beforehand in r²SCAN+rVV10 in VASP. The learned potential PET-MAD ranked its faces and endings, and with D3 chose the arrangement, and but for magnetic metals and some other magnets set the film's thinning and inner displacements and each slab's far face, which DFT holds as they are. r²SCAN+rVV10 in our DFT code (PAW, 480 eV, dipole correction) relaxed up to 6 Å on each side of the interface, and the same atoms of each slab alone, for up to three pairs of endings. The values are those of the pair with the highest work of separation less the cost of its two cuts, which is the potential's less what the bare slabs gain in DFT. Band edges are those of the unstrained bulk crystals in HSE06, plus any spin–orbit shift from r²SCAN in VASP, lined up by the atoms' potentials in each slab's middle, and followed to the interface along any field there.", "check_against_measurements": {"summary": "The valence offsets were compared with published measurements on 103 pairs, whatever face was measured, and the conduction offsets on 40, many of them derived from measured gaps. They were 0.91 and 0.93 eV off (root mean square). Half of the valence offsets were within 0.38 eV, but 19 missed by over 1 eV, and the worst by 3.9 eV. Sorted afterwards, those with a face that is said to be made neutral by a partly filled plane, or with a warning of a field, did no better than predicting no change, and those with a gap of over 6 eV were about 1.2 eV off. The work and the dipole are unchecked. About a fifth of the library was added after this comparison: most of its magnets, ordered alloys and semimetals, every crystal of over 24 atoms, and those with Pr, Nd or a noble gas.", "properties": {"valence offset": {"bar": "missed, with a mean error in a change of 0.92 eV, against a bar of 0.35 and 1.76 for predicting no change", "least_change_taken_as_resolved": "0.95 eV"}, "conduction offset": {"bar": "missed, with a mean error in a change of 0.70 eV, against a bar of 0.35 and 1.42 for predicting no change", "least_change_taken_as_resolved": "0.95 eV"}}}, "known_limit": "Our DFT code often warns that a k-mesh, which is shifted off Γ, lacks the crystal's symmetry. For 107 bulk crystals with that warning, the HSE06 gaps were within 0.1 eV of VASP's. Its effect on the slabs is untested.", "warnings": ["Only those faces of Ba₄Ta₂O₉ that have small cells were tried, so it may have one of lower energy.", "Nothing tests how far the two crystals would react in time, or whether this interface could be grown. Other faces, endings or oxygen contents can give very different values."], "caution": "Some of these results are doubtful; see the notes after them.", "substrate": {"formula": "ZnTe", "space_group": "F-43m", "lattice_lengths_A": [6.085, 6.085, 6.085], "face": "(110)", "cells_in_the_ending": 1, "outer_planes_before_relaxing": "ZnTe, ZnTe at 2.2 Å", "on_the_relaxed_bare_face": "each element's outermost atom lies at a depth of 0.0 Å for Te and 0.7 Å for Zn", "hse06_gap_eV": 2.03, "r2scan_rvv10_gap_without_spin_orbit_coupling_eV": 1.83, "spin_orbit_coupling_included": true, "bare_ionisation_energy_eV": 5.37, "bare_electron_affinity_eV": 3.34}, "film": {"formula": "Ba4Ta2O9", "space_group": "P6_3/m", "lattice_lengths_A": [6.069, 6.069, 16.417], "face": "(10-10)", "cells_in_the_ending": 1, "outer_planes_before_relaxing": "Ba₂O₂, O at 0.7 Å, O at 1.2 Å, Ta₂ at 1.8 Å (the cut goes through a plane of O₃, and leaves it partly filled, with O)", "on_the_relaxed_bare_face": "each element's outermost atom lies at a depth of 0.0 Å for O, 0.2 Å for Ba and 1.6 Å for Ta", "note": "The lattice lengths are the unstrained crystal's, and the bare levels the strained film's.", "hse06_gap_eV": 5.6, "r2scan_rvv10_gap_without_spin_orbit_coupling_eV": 4.56, "spin_orbit_coupling_included": true, "bare_ionisation_energy_eV": 4.93, "bare_electron_affinity_eV": -0.67}, "fit": "1 cell of Ba₄Ta₂O₉(10-10) on 4 of ZnTe(110), with [1-210] along [001], in 104.7 Å² and 192 atoms; the film is strained by +4.8% and +0.3% in the plane and −1.8% along its normal", "values": {"valence_offset_eV": -1.52, "conduction_offset_eV": 2.05, "work_of_separation_J_per_m2": 0.59, "shortest_distance_across_A": 1.92, "interface_dipole_eV": -1.95, "alignment": "straddling (type I), with the lower conduction edge in ZnTe and the higher valence edge in ZnTe"}, "standard_errors": {}, "definitions": {"valence_offset_eV": "The film's valence edge less the substrate's.", "conduction_offset_eV": "The film's conduction edge less the substrate's.", "work_of_separation_J_per_m2": "The energy to part the interface into two relaxed slabs, with the film still strained.", "shortest_distance_across_A": "The shortest distance between an atom of the substrate and one of the film.", "interface_dipole_eV": "How far joining raises the film's levels against the substrate's, from where a common vacuum level puts them."}, "search": ["the learned potential PET-MAD, with D3's dispersion, relaxed 32 placings, and has a work of separation of 0.59 J/m² for this one", "ZnTe ends, before relaxing and in one cell of its face, in ZnTe, ZnTe at 2.2 Å", "Ba₄Ta₂O₉ ends, before relaxing and in one cell of its face, in Ba₂O₂, O at 0.7 Å, O at 1.2 Å, Ta₂ at 1.8 Å (the cut goes through a plane of O₃, and leaves it partly filled, with O)"], "other_endings": [], "bonding": "shortest distance across 1.92 Å (O–Zn, the film's atom first); contacts within 1.17 times their covalent radii and 0.7 Å of both atoms' shortest: O–Zn 1.9 per nm² at 1.92 Å, Ba–Te 3.8 per nm² at 3.46–3.49 Å", "structure": {"cell_A": [[0.0, 6.085, 0.0], [-17.212, 0.0, 0.0], [0.0, 0.0, 56.0]], "symbols": "Zn Te Zn Te Zn Te Zn Te Zn Te Zn Te Zn Te Zn Te Zn Te Zn Te Zn Te Zn Te Zn Te Zn Te Zn Te Zn Te Zn Te Zn Te Zn Te Zn Te Zn Te Zn Te Zn Te Zn Te Zn Te Zn Te Zn Te Zn Te Zn Te Zn Te Zn Te Zn Te Zn Te Zn Te Zn Te Zn Te Ba Ba O O O O Ta Ta O O O O O Ba Ba Ba Ba O O O O O Ba Ba Ta Ta O O O O O O O O Ba Ba Ta Ta O O O O O Ba Ba Ba Ba O O O O O Ba Ba Ta Ta O O O O O O O O Ba Ba Ta Ta O O O O O Ba Ba Ba Ba O O O O O Ba Ba Ta Ta O O O O O O O O Ba Ba Ta Ta O O O O O Ba Ba Ba Ba O O O O O Ta Ta O O O O Ba Ba", "substrate_atoms": 72, "positions_from_the_learned_potential_A": [[-12.91, 5.62, 7.92], [-10.76, 4.4, 7.19], [-10.76, 3.06, 9.45], [-12.91, 1.53, 9.56], [-12.91, 6.07, 11.71], [-10.76, 4.55, 11.66], [-10.76, 3.04, 13.83], [-12.91, 1.52, 13.83], [-12.91, 0.0, 15.98], [-10.76, 4.56, 15.98], [-10.76, 3.04, 18.13], [-12.91, 1.52, 18.13], [-12.92, 0.01, 20.31], [-10.76, 4.59, 20.22], [-10.75, 3.01, 22.3], [-12.91, 1.51, 22.5], [-12.97, 6.02, 24.65], [-10.76, 4.59, 24.32], [-8.61, 5.62, 7.92], [-6.46, 4.4, 7.19], [-6.46, 3.06, 9.45], [-8.61, 1.53, 9.56], [-8.61, 6.07, 11.71], [-6.45, 4.55, 11.66], [-6.45, 3.04, 13.83], [-8.61, 1.52, 13.83], [-8.61, 0.0, 15.98], [-6.45, 4.56, 15.98], [-6.45, 3.04, 18.13], [-8.61, 1.52, 18.13], [-8.59, 0.01, 20.31], [-6.45, 4.57, 20.28], [-6.5, 3.07, 22.44], [-8.59, 1.51, 22.5], [-8.54, 6.01, 24.65], [-6.37, 4.47, 24.64], [-4.31, 5.62, 7.92], [-2.15, 4.4, 7.19], [-2.15, 3.06, 9.45], [-4.31, 1.53, 9.56], [-4.3, 6.07, 11.71], [-2.15, 4.55, 11.66], [-2.15, 3.04, 13.83], [-4.3, 1.52, 13.83], [-4.3, 0.0, 15.98], [-2.15, 4.56, 15.98], [-2.15, 3.04, 18.13], [-4.3, 1.52, 18.13], [-4.29, 6.08, 20.26], [-2.15, 4.56, 20.3], [-2.15, 3.08, 22.5], [-4.3, 1.56, 22.38], [-4.21, 5.69, 24.03], [-2.15, 4.39, 24.8], [-0.01, 5.62, 7.92], [-15.06, 4.4, 7.19], [-15.06, 3.06, 9.45], [-0.0, 1.53, 9.56], [-17.21, 6.07, 11.71], [-15.06, 4.55, 11.66], [-15.06, 3.04, 13.83], [0.0, 1.52, 13.83], [0.0, 0.0, 15.98], [-15.06, 4.56, 15.98], [-15.06, 3.04, 18.13], [0.0, 1.52, 18.13], [-0.0, 6.08, 20.26], [-15.06, 4.57, 20.28], [-15.01, 3.07, 22.44], [-17.2, 1.57, 22.38], [-0.09, 5.69, 24.03], [-15.14, 4.47, 24.64], [-0.22, 0.27, 48.66], [-4.08, 0.26, 48.65], [-4.48, 2.8, 48.8], [-17.03, 2.81, 48.81], [-2.15, 4.53, 48.04], [-2.15, 1.73, 47.7], [-3.66, 3.24, 47.21], [-0.63, 3.24, 47.21], [-16.91, 4.83, 46.67], [-4.58, 4.82, 46.66], [-4.49, 1.92, 46.1], [-17.0, 1.92, 46.1], [-2.14, 3.45, 45.62], [-2.14, 0.16, 45.41], [-10.75, 0.27, 45.08], [-15.09, 0.18, 45.29], [-6.41, 0.19, 45.29], [-10.76, 3.07, 45.09], [-8.42, 4.75, 44.66], [-13.07, 4.78, 44.65], [-13.22, 1.73, 44.28], [-8.3, 1.7, 44.3], [-0.22, 3.19, 43.75], [-4.07, 3.21, 43.75], [-9.21, 3.29, 43.78], [-12.29, 3.3, 43.77], [-4.51, 5.9, 43.66], [-16.99, 5.85, 43.66], [-10.74, 4.69, 43.05], [-2.13, 1.36, 42.97], [-10.75, 1.96, 42.78], [-2.16, 4.81, 42.53], [-8.37, 3.58, 42.08], [-13.11, 3.61, 42.06], [-12.7, 0.18, 42.0], [-8.81, 0.15, 42.01], [-3.66, 0.18, 42.0], [-0.63, 0.16, 42.01], [-16.91, 1.74, 41.52], [-4.51, 1.79, 41.49], [-4.56, 5.03, 40.86], [-17.0, 4.99, 40.86], [-2.14, 0.43, 40.49], [-2.15, 3.2, 40.27], [-10.75, 3.22, 40.28], [-15.05, 3.21, 40.27], [-6.45, 3.21, 40.27], [-10.76, 6.0, 40.06], [-8.34, 1.39, 39.69], [-13.11, 1.43, 39.69], [-13.19, 4.68, 39.04], [-8.4, 4.63, 39.06], [-0.2, 0.16, 38.55], [-4.09, 0.19, 38.55], [-9.23, 0.16, 38.56], [-12.27, 0.18, 38.55], [-4.52, 2.84, 38.48], [-17.0, 2.81, 38.5], [-10.73, 1.62, 38.02], [-2.13, 4.41, 37.81], [-10.76, 5.07, 37.58], [-2.16, 1.77, 37.37], [-8.37, 0.53, 36.92], [-13.11, 0.57, 36.9], [-12.7, 3.22, 36.84], [-8.81, 3.19, 36.84], [-3.66, 3.22, 36.84], [-0.63, 3.2, 36.84], [-16.91, 4.78, 36.36], [-4.51, 4.83, 36.33], [-4.56, 1.99, 35.7], [-17.0, 1.95, 35.7], [-2.14, 3.48, 35.33], [-2.15, 0.16, 35.11], [-10.75, 0.18, 35.12], [-15.05, 0.17, 35.11], [-6.45, 0.17, 35.11], [-10.76, 2.95, 34.9], [-8.34, 4.43, 34.53], [-13.11, 4.48, 34.53], [-13.19, 1.64, 33.88], [-8.4, 1.59, 33.9], [-0.2, 3.2, 33.39], [-4.09, 3.23, 33.39], [-9.23, 3.2, 33.39], [-12.27, 3.22, 33.39], [-4.52, 5.88, 33.32], [-17.0, 5.86, 33.34], [-10.73, 4.65, 32.83], [-2.14, 1.41, 32.61], [-10.77, 2.02, 32.42], [-2.15, 4.77, 32.34], [-8.37, 3.55, 31.74], [-13.12, 3.6, 31.74], [-12.69, 0.19, 31.67], [-8.81, 0.17, 31.66], [-3.68, 0.1, 31.62], [-0.61, 0.08, 31.63], [-16.88, 1.66, 31.12], [-4.6, 1.68, 31.1], [-4.47, 4.71, 30.73], [-17.04, 4.7, 30.74], [-2.14, 0.32, 30.3], [-2.15, 3.12, 30.3], [-10.75, 3.23, 29.98], [-15.04, 3.21, 30.09], [-6.46, 3.21, 30.07], [-10.75, 0.02, 29.82], [-8.38, 1.49, 29.24], [-13.12, 1.5, 29.25], [-13.18, 4.71, 28.83], [-8.33, 4.7, 28.83], [-9.27, 0.15, 28.23], [-12.24, 0.15, 28.23], [-10.75, 1.61, 27.73], [-10.76, 4.95, 27.54], [-8.52, 0.47, 26.51], [-13.0, 0.48, 26.51], [-12.72, 3.12, 26.73], [-8.79, 3.12, 26.73]], "relaxed_positions_A": [[-12.91, 5.62, 7.92], [-10.76, 4.4, 7.19], [-10.76, 3.06, 9.45], [-12.91, 1.53, 9.56], [-12.91, 6.07, 11.71], [-10.76, 4.55, 11.66], [-10.76, 3.04, 13.83], [-12.91, 1.52, 13.83], [-12.91, 0.0, 15.98], [-10.76, 4.56, 15.98], [-10.76, 3.04, 18.13], [-12.91, 1.52, 18.13], [-12.92, 0.01, 20.32], [-10.76, 4.58, 20.22], [-10.76, 3.01, 22.32], [-12.92, 1.5, 22.51], [-12.97, 6.01, 24.67], [-10.76, 4.59, 24.33], [-8.61, 5.62, 7.92], [-6.46, 4.4, 7.19], [-6.46, 3.06, 9.45], [-8.61, 1.53, 9.56], [-8.61, 6.07, 11.71], [-6.45, 4.55, 11.66], [-6.45, 3.04, 13.83], [-8.61, 1.52, 13.83], [-8.61, 0.0, 15.98], [-6.45, 4.56, 15.98], [-6.45, 3.04, 18.13], [-8.61, 1.52, 18.13], [-8.59, 0.01, 20.32], [-6.45, 4.56, 20.29], [-6.51, 3.08, 22.47], [-8.59, 1.5, 22.51], [-8.54, 6.01, 24.67], [-6.36, 4.47, 24.68], [-4.31, 5.62, 7.92], [-2.15, 4.4, 7.19], [-2.15, 3.06, 9.45], [-4.31, 1.53, 9.56], [-4.3, 6.07, 11.71], [-2.15, 4.55, 11.66], [-2.15, 3.04, 13.83], [-4.3, 1.52, 13.83], [-4.3, 0.0, 15.98], [-2.15, 4.56, 15.98], [-2.15, 3.04, 18.13], [-4.3, 1.52, 18.13], [-4.3, 6.08, 20.26], [-2.15, 4.55, 20.31], [-2.15, 3.08, 22.52], [-4.3, 1.57, 22.38], [-4.22, 5.7, 24.03], [-2.15, 4.42, 24.81], [-0.01, 5.62, 7.92], [-15.06, 4.4, 7.19], [-15.06, 3.06, 9.45], [-0.0, 1.53, 9.56], [-17.21, 6.07, 11.71], [-15.06, 4.55, 11.66], [-15.06, 3.04, 13.83], [0.0, 1.52, 13.83], [0.0, 0.0, 15.98], [-15.06, 4.56, 15.98], [-15.06, 3.04, 18.13], [0.0, 1.52, 18.13], [-0.0, 6.08, 20.26], [-15.06, 4.56, 20.29], [-15.0, 3.08, 22.47], [-17.21, 1.57, 22.38], [-0.08, 5.7, 24.03], [-15.16, 4.47, 24.68], [-0.22, 0.27, 48.65], [-4.08, 0.26, 48.64], [-4.48, 2.8, 48.8], [-17.03, 2.81, 48.8], [-2.14, 4.53, 48.03], [-2.15, 1.73, 47.69], [-3.66, 3.24, 47.21], [-0.63, 3.25, 47.2], [-16.91, 4.83, 46.66], [-4.58, 4.83, 46.65], [-4.49, 1.92, 46.09], [-17.0, 1.92, 46.09], [-2.14, 3.46, 45.61], [-2.14, 0.16, 45.4], [-10.75, 0.27, 45.07], [-15.09, 0.19, 45.28], [-6.41, 0.19, 45.29], [-10.76, 3.07, 45.08], [-8.42, 4.76, 44.66], [-13.07, 4.78, 44.64], [-13.22, 1.73, 44.27], [-8.3, 1.7, 44.29], [-0.22, 3.19, 43.74], [-4.06, 3.22, 43.74], [-9.21, 3.29, 43.77], [-12.29, 3.3, 43.76], [-4.51, 5.9, 43.65], [-16.99, 5.85, 43.65], [-10.74, 4.7, 43.04], [-2.13, 1.36, 42.96], [-10.75, 1.96, 42.77], [-2.16, 4.81, 42.52], [-8.37, 3.58, 42.07], [-13.11, 3.61, 42.05], [-12.7, 0.18, 42.0], [-8.81, 0.15, 42.0], [-3.66, 0.18, 41.99], [-0.63, 0.16, 42.0], [-16.91, 1.74, 41.51], [-4.51, 1.79, 41.49], [-4.56, 5.04, 40.85], [-16.99, 4.99, 40.85], [-2.14, 0.44, 40.48], [-2.15, 3.2, 40.26], [-10.75, 3.22, 40.27], [-15.05, 3.22, 40.27], [-6.45, 3.22, 40.27], [-10.76, 6.0, 40.06], [-8.34, 1.39, 39.68], [-13.11, 1.44, 39.69], [-13.19, 4.68, 39.03], [-8.4, 4.63, 39.05], [-0.2, 0.16, 38.54], [-4.09, 0.19, 38.54], [-9.23, 0.16, 38.55], [-12.27, 0.19, 38.54], [-4.52, 2.84, 38.47], [-17.0, 2.82, 38.49], [-10.73, 1.62, 38.01], [-2.13, 4.41, 37.8], [-10.76, 5.07, 37.57], [-2.16, 1.77, 37.36], [-8.37, 0.54, 36.91], [-13.11, 0.57, 36.89], [-12.7, 3.22, 36.83], [-8.81, 3.19, 36.84], [-3.66, 3.22, 36.83], [-0.63, 3.2, 36.84], [-16.91, 4.78, 36.35], [-4.51, 4.84, 36.32], [-4.56, 1.99, 35.69], [-16.99, 1.95, 35.69], [-2.14, 3.48, 35.32], [-2.15, 0.16, 35.1], [-10.75, 0.18, 35.11], [-15.05, 0.17, 35.1], [-6.45, 0.17, 35.1], [-10.76, 2.96, 34.89], [-8.34, 4.43, 34.52], [-13.11, 4.48, 34.52], [-13.19, 1.64, 33.87], [-8.4, 1.59, 33.89], [-0.2, 3.2, 33.38], [-4.09, 3.23, 33.38], [-9.23, 3.21, 33.39], [-12.27, 3.23, 33.38], [-4.52, 5.88, 33.31], [-17.0, 5.86, 33.33], [-10.73, 4.65, 32.81], [-2.14, 1.41, 32.62], [-10.77, 2.01, 32.42], [-2.15, 4.78, 32.32], [-8.38, 3.55, 31.73], [-13.12, 3.61, 31.72], [-12.7, 0.19, 31.67], [-8.8, 0.17, 31.67], [-3.68, 0.1, 31.61], [-0.62, 0.09, 31.62], [-16.9, 1.67, 31.12], [-4.59, 1.7, 31.1], [-4.46, 4.74, 30.7], [-17.05, 4.72, 30.71], [-2.14, 0.36, 30.29], [-2.15, 3.11, 30.26], [-10.75, 3.23, 30.02], [-15.06, 3.22, 30.06], [-6.44, 3.21, 30.04], [-10.75, 0.02, 29.8], [-8.4, 1.51, 29.23], [-13.1, 1.51, 29.24], [-13.19, 4.71, 28.82], [-8.33, 4.7, 28.83], [-9.27, 0.14, 28.24], [-12.24, 0.14, 28.24], [-10.75, 1.6, 27.7], [-10.76, 4.94, 27.53], [-8.5, 0.47, 26.51], [-13.0, 0.48, 26.51], [-12.71, 3.11, 26.77], [-8.8, 3.11, 26.77]], "largest_force_eV_per_A": 0.036}, "notes_on_the_results": {"warnings": ["Ba₄Ta₂O₉'s bare levels, and so the dipole, are those of its partly filled plane, and may be far from a real surface's. So may the line-up, where the crystals hardly bond."]}, "run_times": ["structure search with the learned potential PET-MAD and D3 (192 atoms): 461 s on 16 vCPUs (AMD EPYC).", "r²SCAN+rVV10 potentials and edges of a bulk crystal in our DFT code, 2 runs (2 to 30 atoms): 4 to 9 s each on 16 vCPUs (AMD EPYC).", "HSE06 band edges of a bulk crystal in our DFT code (2 atoms): 26 s on 16 vCPUs (Intel Xeon).", "HSE06 band edges of a bulk crystal in our DFT code (30 atoms): 21 s on 60 vCPUs (AMD EPYC).", "r²SCAN+rVV10 relaxation of a slab in our DFT code, 3 runs (72 to 192 atoms): 80 to 3,077 s each on 16 vCPUs (AMD EPYC, Intel Xeon).", "r²SCAN+rVV10 single point of a slab in our DFT code, 3 runs (72 to 192 atoms): 79 to 910 s each on 16 vCPUs (AMD EPYC, Intel Xeon)."]}